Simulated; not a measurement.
{"series": "Adsorption of N2O on α-Al₂O₃(0001)", "what_changes": "how the surface is ended", "about": "These values are gathered from the members' own records, and the series may have further members that aren't given here. A pair of members is compared in the methods that have both. The methods disagree on it if two put it in opposite orders, each by more than any stated margin, and it's otherwise too close to tell if one is within that margin. Signs are counted likewise. A percentage is null where the mean size is within the margin. Agreement between methods doesn't show that they're right.", "quantities": [{"quantity": "adsorption energy, in eV", "methods_and_checks": ["Plane-wave PAW DFT, with one adsorbate in a periodic slab's cell. A learned potential proposed the poses, r²SCAN+rVV10 relaxed the best, and the other functionals took its lowest structure, which they relaxed again on metals and left as it was elsewhere, so another form may be lower in them. Each value is for the lowest structure found in which the adsorbate stays whole, counted from the clean slab and the free adsorbate, and is negative for binding. A member that reacted in every start, or in effect in its lowest structure, is missing. Reactions weren't searched for and no barrier was calculated, so a member with no remark on a lower product may be only metastable too. Members can also differ in their cell, as each one's coverage shows, and unlike surfaces in their slab's thickness and in how fully they're ended."], "members": [{"member": "bare α-Al₂O₃(0001)", "note": "0.7 per nm²; O bonded to the surface's Al at 2.04 Å", "r²SCAN+rVV10": -0.7, "rev-vdW-DF2": -0.58, "RPBE-D3": -0.49, "HSE06-D3": -0.71, "ωB97M-V": -0.78}, {"member": "fluorinated α-Al₂O₃(0001), with 15.3 bridging F per nm²", "note": "0.7 per nm²; no bond to the surface; its class is unchecked against measurements", "r²SCAN+rVV10": -0.18, "rev-vdW-DF2": -0.14, "RPBE-D3": -0.16, "HSE06-D3": -0.18, "ωB97M-V": -0.18}, {"member": "hydroxylated α-Al₂O₃(0001), with 15.3 bridging OH per nm²", "note": "0.7 per nm²; hydrogen-bonded; its class is unchecked against measurements", "r²SCAN+rVV10": -0.35, "rev-vdW-DF2": -0.29, "RPBE-D3": -0.33, "HSE06-D3": -0.34, "ωB97M-V": -0.37}], "agreement": {"margin": 0.05, "all methods": {"on_each_member's_sign": {"agree": 3, "disagree": 0}, "on_each_pair's_order": {"agree": 3, "disagree": 0}}, "rev-vdW-DF2 against r²SCAN+rVV10": {"on_each_member's_sign": {"agree": 3, "disagree": 0}, "on_each_pair's_order": {"agree": 3, "disagree": 0}, "mean_difference": 0.0733, "mean_absolute_difference_as_percent_of_the_mean_size": 17.9, "mean_absolute_difference_in_changes_between_members_as_percent_of_their_mean_size": 15.4}, "RPBE-D3 against r²SCAN+rVV10": {"on_each_member's_sign": {"agree": 3, "disagree": 0}, "on_each_pair's_order": {"agree": 3, "disagree": 0}, "mean_difference": 0.0833, "mean_absolute_difference_as_percent_of_the_mean_size": 20.3, "mean_absolute_difference_in_changes_between_members_as_percent_of_their_mean_size": 36.5}, "HSE06-D3 against r²SCAN+rVV10": {"on_each_member's_sign": {"agree": 3, "disagree": 0}, "on_each_pair's_order": {"agree": 3, "disagree": 0}, "mean_difference": 0.0, "mean_absolute_difference_as_percent_of_the_mean_size": 1.6, "mean_absolute_difference_in_changes_between_members_as_percent_of_their_mean_size": 3.8}, "ωB97M-V against r²SCAN+rVV10": {"on_each_member's_sign": {"agree": 3, "disagree": 0}, "on_each_pair's_order": {"agree": 3, "disagree": 0}, "mean_difference": -0.0333, "mean_absolute_difference_as_percent_of_the_mean_size": 8.1, "mean_absolute_difference_in_changes_between_members_as_percent_of_their_mean_size": 15.4}}}]}